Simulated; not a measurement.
{"series": "The (010) films of NiSi (MnP type), with N on the upper face", "what_changes": "the thickness", "about": "These values are gathered from the members' own records, and the series may have further members that aren't given here. A pair of members is compared in the methods that have both. The methods disagree on it if two put it in opposite orders, each by more than any stated margin, and it's otherwise too close to tell if one is within that margin. Signs are counted likewise. A percentage is null where the mean size is within the margin. Agreement between methods doesn't show that they're right.", "quantities": [{"quantity": "the ballistic conductance per area along [100], in 1/(fΩ m²)", "methods_and_checks": ["Plane-wave DFT in VASP, for perfect, free-standing cuts through the crystal, relaxed in r²SCAN, and scaled to each other method's lattice. The cover has one atom in each repeat of the bare film, or 3.5 per nm². It's perfectly ordered, so it changes the bands but scatters nothing. Its atoms lie 5.1 Å apart, in rows that are 5.6 Å apart and run at 0° to [100] and 90° to [001]. Sizes are nominal. The ballistic conductance counts the open channels at 300 K, and isn't a resistivity. It hasn't been checked against measurements."], "members": [{"member": "0.67 nm, of Ni8NSi8", "r²SCAN": 0.428, "PBEsol": 0.439, "RPBE": 0.422}, {"member": "1.17 nm, of Ni14NSi14", "r²SCAN": 0.448, "PBEsol": 0.451, "RPBE": 0.435}, {"member": "1.84 nm, of Ni22NSi22", "r²SCAN": 0.484, "PBEsol": 0.49, "RPBE": 0.47}, {"member": "3.00 nm, of Ni36NSi36", "r²SCAN": 0.524, "PBEsol": 0.521, "RPBE": 0.499}], "agreement": {"margin": 0.02, "all methods": {"on_each_member's_sign": {"agree": 4, "disagree": 0}, "on_each_pair's_order": {"agree": 5, "disagree": 0, "too_close_to_tell": 1}}, "PBEsol against r²SCAN": {"on_each_member's_sign": {"agree": 4, "disagree": 0}, "on_each_pair's_order": {"agree": 5, "disagree": 0, "too_close_to_tell": 1}, "mean_difference": 0.00425, "mean_absolute_difference_as_percent_of_the_mean_size": 1.2, "mean_absolute_difference_in_changes_between_members_as_percent_of_their_mean_size": 13.9}, "RPBE against r²SCAN": {"on_each_member's_sign": {"agree": 4, "disagree": 0}, "on_each_pair's_order": {"agree": 5, "disagree": 0, "too_close_to_tell": 1}, "mean_difference": -0.0145, "mean_absolute_difference_as_percent_of_the_mean_size": 3.1, "mean_absolute_difference_in_changes_between_members_as_percent_of_their_mean_size": 17.9}}}, {"quantity": "the ballistic conductance per area along [001], in 1/(fΩ m²)", "methods_and_checks": ["Plane-wave DFT in VASP, for perfect, free-standing cuts through the crystal, relaxed in r²SCAN, and scaled to each other method's lattice. The cover has one atom in each repeat of the bare film, or 3.5 per nm². It's perfectly ordered, so it changes the bands but scatters nothing. Its atoms lie 5.1 Å apart, in rows that are 5.6 Å apart and run at 0° to [100] and 90° to [001]. Sizes are nominal. The ballistic conductance counts the open channels at 300 K, and isn't a resistivity. It hasn't been checked against measurements."], "members": [{"member": "0.67 nm, of Ni8NSi8", "r²SCAN": 0.322, "PBEsol": 0.325, "RPBE": 0.319}, {"member": "1.17 nm, of Ni14NSi14", "r²SCAN": 0.298, "PBEsol": 0.299, "RPBE": 0.282}, {"member": "1.84 nm, of Ni22NSi22", "r²SCAN": 0.334, "PBEsol": 0.336, "RPBE": 0.327}, {"member": "3.00 nm, of Ni36NSi36", "r²SCAN": 0.362, "PBEsol": 0.365, "RPBE": 0.338}], "agreement": {"margin": 0.02, "all methods": {"on_each_member's_sign": {"agree": 4, "disagree": 0}, "on_each_pair's_order": {"agree": 3, "disagree": 0, "too_close_to_tell": 3}}, "PBEsol against r²SCAN": {"on_each_member's_sign": {"agree": 4, "disagree": 0}, "on_each_pair's_order": {"agree": 5, "disagree": 0, "too_close_to_tell": 1}, "mean_difference": 0.00225, "mean_absolute_difference_as_percent_of_the_mean_size": 0.7, "mean_absolute_difference_in_changes_between_members_as_percent_of_their_mean_size": 3.4}, "RPBE against r²SCAN": {"on_each_member's_sign": {"agree": 4, "disagree": 0}, "on_each_pair's_order": {"agree": 3, "disagree": 0, "too_close_to_tell": 3}, "mean_difference": -0.0125, "mean_absolute_difference_as_percent_of_the_mean_size": 3.8, "mean_absolute_difference_in_changes_between_members_as_percent_of_their_mean_size": 35.3}}}, {"quantity": "the adsorption energy over half a molecule, in eV", "methods_and_checks": ["Plane-wave DFT in VASP, for perfect, free-standing cuts through the crystal, relaxed in r²SCAN, and scaled to each other method's lattice. The cover has one atom in each repeat of the bare film, or 3.5 per nm². It's perfectly ordered, so it changes the bands but scatters nothing. Its atoms lie 5.1 Å apart, in rows that are 5.6 Å apart and run at 0° to [100] and 90° to [001]. Sizes are nominal. The ballistic conductance counts the open channels at 300 K, and isn't a resistivity. It hasn't been checked against measurements."], "members": [{"member": "0.67 nm, of Ni8NSi8", "r²SCAN": -1.18, "PBEsol": -1.2, "RPBE": -0.64}, {"member": "1.17 nm, of Ni14NSi14", "r²SCAN": -1.14, "PBEsol": -1.16, "RPBE": -0.6}, {"member": "1.84 nm, of Ni22NSi22", "r²SCAN": -1.16, "PBEsol": -1.18, "RPBE": -0.61}, {"member": "3.00 nm, of Ni36NSi36", "r²SCAN": -1.14, "PBEsol": -1.16, "RPBE": -0.6}], "agreement": {"margin": 0.03, "all methods": {"on_each_member's_sign": {"agree": 4, "disagree": 0}, "on_each_pair's_order": {"agree": 2, "disagree": 0, "too_close_to_tell": 4}}, "PBEsol against r²SCAN": {"on_each_member's_sign": {"agree": 4, "disagree": 0}, "on_each_pair's_order": {"agree": 2, "disagree": 0, "too_close_to_tell": 4}, "mean_difference": -0.02, "mean_absolute_difference_as_percent_of_the_mean_size": 1.7, "mean_absolute_difference_in_changes_between_members_as_percent_of_their_mean_size": null}, "RPBE against r²SCAN": {"on_each_member's_sign": {"agree": 4, "disagree": 0}, "on_each_pair's_order": {"agree": 2, "disagree": 0, "too_close_to_tell": 4}, "mean_difference": 0.542, "mean_absolute_difference_as_percent_of_the_mean_size": 47.0, "mean_absolute_difference_in_changes_between_members_as_percent_of_their_mean_size": null}}}]}